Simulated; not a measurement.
{"material": "P-3m1 Sm₂O₂S(0001) on P2₁/c La₂SiO₅(100)", "family": "junctions of semiconductors and insulators", "design": {"substrate": "La2SiO5", "film": "Sm2O2S", "fit": 1}, "method": "One abrupt interface between two stoichiometric slabs in vacuum, at 0 K, with the film strained to the substrate. Indices are on the axes of each space group's standard setting. Each crystal was relaxed beforehand in r²SCAN+rVV10 in VASP. The learned potential PET-MAD ranked its faces and endings, and with D3 chose the arrangement, and but for magnetic metals and some other magnets set the film's thinning and inner displacements and each slab's far face, which DFT holds as they are. r²SCAN+rVV10 in our DFT code (PAW, 480 eV, dipole correction) relaxed up to 6 Å on each side of the interface, and the same atoms of each slab alone, for up to three pairs of endings. The values are those of the pair with the highest work of separation less the cost of its two cuts, which is the potential's less what the bare slabs gain in DFT. Band edges are those of the unstrained bulk crystals in HSE06, plus any spin–orbit shift from r²SCAN in VASP, lined up by the atoms' potentials in each slab's middle, and followed to the interface along any field there.", "check_against_measurements": {"summary": "The valence offsets were compared with published measurements on 103 pairs, whatever face was measured, and the conduction offsets on 40, many of them derived from measured gaps. They were 0.91 and 0.93 eV off (root mean square). Half of the valence offsets were within 0.38 eV, but 19 missed by over 1 eV, and the worst by 3.9 eV. Sorted afterwards, those with a face that is said to be made neutral by a partly filled plane, or with a warning of a field, did no better than predicting no change, and those with a gap of over 6 eV were about 1.2 eV off. The work and the dipole are unchecked. About a fifth of the library was added after this comparison: most of its magnets, ordered alloys and semimetals, every crystal of over 24 atoms, and those with Pr, Nd or a noble gas.", "properties": {"valence offset": {"bar": "missed, with a mean error in a change of 0.92 eV, against a bar of 0.35 and 1.76 for predicting no change", "least_change_taken_as_resolved": "0.95 eV"}, "conduction offset": {"bar": "missed, with a mean error in a change of 0.70 eV, against a bar of 0.35 and 1.42 for predicting no change", "least_change_taken_as_resolved": "0.95 eV"}}}, "known_limit": "Where our DFT code holds a lanthanide's 4f shell in the core, it uses pslibrary's PAW files with an added f projector. That projector was set by agreement with VASP, so a repeat in VASP isn't wholly independent.", "warnings": ["The 4f electrons of Sm are held in the core, as for a trivalent atom, by pslibrary's PAW files with an added f projector that was set by agreement with VASP.", "Only those faces of La₂SiO₅ that have small cells were tried, so it may have one of lower energy.", "Nothing tests how far the two crystals would react in time, or whether this interface could be grown. Other faces, endings or oxygen contents can give very different values."], "caution": "Some of these results are doubtful; see the notes after them.", "substrate": {"formula": "La2SiO5", "space_group": "P2_1/c", "lattice_lengths_A": [9.279, 7.502, 7.012], "face": "(100)", "cells_in_the_ending": 1, "outer_planes_before_relaxing": "La₂O₂, O₂ at 0.4 Å, Si₂O₂ at 1.0 Å, O₄ at 2.6 Å", "on_the_relaxed_bare_face": "each element's outermost atom lies at a depth of 0.0 Å for O, 0.1 Å for La and 0.6 Å for Si", "hse06_gap_eV": 6.24, "r2scan_rvv10_gap_without_spin_orbit_coupling_eV": 5.07, "spin_orbit_coupling_included": true, "bare_ionisation_energy_eV": 6.05, "bare_electron_affinity_eV": -0.2}, "film": {"formula": "Sm2O2S", "space_group": "P-3m1", "lattice_lengths_A": [3.892, 3.892, 6.72], "face": "(0001)", "cells_in_the_ending": 1, "outer_planes_before_relaxing": "O, Sm at 0.6 Å, S at 2.5 Å", "on_the_relaxed_bare_face": "each element's outermost atom lies at a depth of 0.0 Å for O, 0.6 Å for Sm and 2.5 Å for S", "note": "The lattice lengths are the unstrained crystal's, and the bare levels the strained film's.", "hse06_gap_eV": 3.93, "r2scan_rvv10_gap_without_spin_orbit_coupling_eV": 3.23, "spin_orbit_coupling_included": true, "bare_ionisation_energy_eV": 5.89, "bare_electron_affinity_eV": 1.96}, "fit": "4 cells of Sm₂O₂S(0001) on 1 of La₂SiO₅(100), with [1-100] along [001], in 52.6 Å² and 156 atoms; the film is strained by +4.0% and −3.6% in the plane and +0.0% along its normal", "values": {"valence_offset_eV": 1.36, "conduction_offset_eV": -0.95, "work_of_separation_J_per_m2": 1.06, "shortest_distance_across_A": 2.36, "interface_dipole_eV": 1.21, "alignment": "straddling (type I), with the lower conduction edge in Sm₂O₂S and the higher valence edge in Sm₂O₂S"}, "standard_errors": {}, "definitions": {"valence_offset_eV": "The film's valence edge less the substrate's.", "conduction_offset_eV": "The film's conduction edge less the substrate's.", "work_of_separation_J_per_m2": "The energy to part the interface into two relaxed slabs, with the film still strained.", "shortest_distance_across_A": "The shortest distance between an atom of the substrate and one of the film.", "interface_dipole_eV": "How far joining raises the film's levels against the substrate's, from where a common vacuum level puts them."}, "search": ["the learned potential PET-MAD, with D3's dispersion, relaxed 32 placings, and has a work of separation of 1.20 J/m² for this one", "La₂SiO₅ ends, before relaxing and in one cell of its face, in La₂O₂, O₂ at 0.4 Å, Si₂O₂ at 1.0 Å, O₄ at 2.6 Å", "Sm₂O₂S ends, before relaxing and in one cell of its face, in O, Sm at 0.6 Å, S at 2.5 Å", "the potential has no spin, and was given Y in place of Sm"], "other_endings": [], "bonding": "shortest distance across 2.36 Å (O–La, the film's atom first); contacts within 1.17 times their covalent radii and 0.7 Å of both atoms' shortest: O–La 5.7 per nm² at 2.36–2.58 Å, Sm–O 7.6 per nm² at 2.37–2.62 Å", "structure": {"cell_A": [[7.012, 0.0, 0.0], [0.0, 7.502, 0.0], [0.0, 0.0, 57.6]], "symbols": "O O La La O O Si Si O O O O O O La La La La O O O O O O Si Si O O La La O O O O La La O O Si Si O O O O O O La La La La O O O O O O Si Si O O La La O O O O La La O O Si Si O O O O O O La La La La O O O O O O Si Si O O La La O O O Sm S Sm O O Sm S Sm O O Sm S Sm O O Sm S Sm O O Sm S Sm O O Sm S Sm O O Sm S Sm O O Sm S Sm O O Sm S Sm O O Sm S Sm O O Sm S Sm O O Sm S Sm O", "substrate_atoms": 96, "positions_from_the_learned_potential_A": [[3.19, 2.06, 6.56], [6.69, 1.68, 6.57], [3.08, 4.42, 6.54], [6.58, 6.83, 6.54], [5.38, 4.18, 6.52], [1.88, 7.06, 6.52], [3.0, 0.57, 7.15], [6.5, 3.17, 7.16], [0.81, 4.18, 7.19], [4.32, 7.07, 7.19], [2.75, 0.82, 8.79], [6.26, 2.93, 8.8], [3.13, 4.63, 8.79], [6.64, 6.61, 8.79], [0.79, 4.69, 9.67], [4.3, 6.56, 9.67], [4.02, 2.74, 9.92], [0.52, 1.01, 9.92], [1.76, 2.82, 10.8], [5.26, 0.93, 10.8], [2.02, 6.49, 10.87], [5.53, 4.76, 10.87], [4.12, 3.22, 12.38], [0.61, 0.53, 12.38], [1.83, 6.92, 12.43], [5.33, 4.34, 12.43], [6.6, 3.47, 13.01], [3.09, 0.28, 13.01], [1.92, 2.6, 13.23], [5.43, 1.15, 13.23], [1.59, 5.65, 13.39], [5.09, 5.61, 13.39], [0.29, 1.86, 15.02], [3.79, 1.89, 15.02], [6.96, 4.91, 15.18], [3.46, 6.35, 15.18], [2.29, 4.03, 15.4], [5.79, 7.22, 15.4], [0.05, 0.58, 15.98], [3.55, 3.17, 15.98], [4.77, 4.28, 16.03], [1.26, 6.97, 16.03], [6.86, 0.99, 17.55], [3.36, 2.76, 17.55], [0.12, 4.7, 17.61], [3.62, 6.55, 17.61], [4.86, 4.69, 18.5], [1.36, 6.57, 18.5], [1.06, 2.82, 18.7], [4.57, 0.94, 18.7], [5.81, 2.8, 19.6], [2.3, 0.95, 19.6], [6.07, 6.51, 19.65], [2.57, 4.74, 19.65], [1.16, 3.22, 21.18], [4.66, 0.53, 21.18], [5.88, 6.92, 21.23], [2.37, 4.34, 21.23], [3.64, 3.47, 21.81], [0.13, 0.28, 21.81], [5.97, 2.6, 22.02], [2.47, 1.15, 22.02], [5.64, 5.65, 22.18], [2.13, 5.61, 22.18], [4.34, 1.86, 23.81], [0.83, 1.89, 23.81], [4.0, 4.91, 23.97], [0.5, 6.35, 23.97], [6.34, 4.03, 24.19], [2.83, 7.22, 24.19], [4.1, 0.58, 24.77], [0.59, 3.17, 24.77], [1.8, 4.28, 24.82], [5.31, 6.97, 24.82], [3.91, 1.01, 26.33], [0.38, 2.78, 26.34], [4.16, 4.67, 26.41], [0.64, 6.49, 26.39], [1.9, 4.7, 27.33], [5.41, 6.47, 27.28], [5.12, 2.79, 27.55], [1.58, 0.92, 27.45], [2.78, 2.77, 28.37], [6.27, 0.87, 28.29], [3.15, 6.7, 28.33], [6.79, 4.62, 28.69], [5.24, 3.07, 29.99], [1.49, 0.3, 29.94], [2.84, 6.86, 29.94], [6.36, 4.28, 30.27], [0.47, 3.52, 31.22], [3.91, 0.27, 30.77], [2.85, 2.85, 30.75], [6.28, 0.81, 30.69], [2.89, 5.36, 30.52], [5.85, 5.67, 30.94], [0.95, 0.16, 51.08], [2.08, 2.04, 50.52], [3.24, 0.16, 48.67], [0.86, 0.17, 46.82], [2.06, 2.04, 46.29], [0.83, 0.17, 44.56], [2.03, 2.04, 43.96], [3.2, 0.17, 42.06], [0.86, 0.17, 40.17], [2.06, 2.04, 39.57], [0.83, 0.17, 37.84], [2.04, 2.05, 37.33], [3.18, 0.13, 35.5], [0.89, 0.17, 33.85], [2.06, 1.92, 32.99], [0.95, 3.92, 51.08], [2.08, 5.79, 50.52], [3.24, 3.92, 48.67], [0.86, 3.92, 46.82], [2.06, 5.79, 46.29], [0.83, 3.92, 44.56], [2.03, 5.79, 43.96], [3.2, 3.92, 42.06], [0.86, 3.92, 40.17], [2.06, 5.79, 39.57], [0.83, 3.92, 37.84], [2.02, 5.78, 37.3], [3.14, 3.89, 35.52], [1.16, 4.0, 33.6], [1.92, 5.94, 33.03], [4.46, 2.04, 51.08], [5.59, 3.92, 50.52], [6.75, 2.04, 48.67], [4.37, 2.04, 46.82], [5.56, 3.92, 46.29], [4.34, 2.04, 44.56], [5.53, 3.92, 43.96], [6.7, 2.04, 42.06], [4.37, 2.04, 40.17], [5.56, 3.92, 39.57], [4.34, 2.04, 37.84], [5.53, 3.94, 37.31], [6.66, 2.16, 35.41], [4.27, 2.0, 33.87], [4.17, 3.7, 32.53], [4.46, 5.79, 51.08], [5.59, 0.17, 50.52], [6.75, 5.79, 48.67], [4.37, 5.79, 46.82], [5.56, 0.17, 46.29], [4.34, 5.79, 44.56], [5.53, 0.16, 43.96], [6.7, 5.79, 42.06], [4.37, 5.79, 40.17], [5.56, 0.17, 39.57], [4.34, 5.79, 37.84], [5.53, 0.15, 37.3], [6.7, 5.72, 35.38], [4.13, 5.87, 32.47], [5.73, 0.48, 32.91]], "relaxed_positions_A": [[3.19, 2.06, 6.56], [6.69, 1.68, 6.57], [3.08, 4.42, 6.54], [6.58, 6.83, 6.54], [5.38, 4.18, 6.52], [1.88, 7.06, 6.52], [3.0, 0.57, 7.15], [6.5, 3.17, 7.16], [0.81, 4.18, 7.19], [4.32, 7.07, 7.19], [2.75, 0.82, 8.79], [6.26, 2.93, 8.8], [3.13, 4.63, 8.79], [6.64, 6.61, 8.79], [0.79, 4.69, 9.67], [4.3, 6.56, 9.67], [4.02, 2.74, 9.92], [0.52, 1.01, 9.92], [1.76, 2.82, 10.8], [5.26, 0.93, 10.8], [2.02, 6.49, 10.87], [5.53, 4.76, 10.87], [4.12, 3.22, 12.38], [0.61, 0.53, 12.38], [1.83, 6.92, 12.43], [5.33, 4.34, 12.43], [6.6, 3.47, 13.01], [3.09, 0.28, 13.01], [1.92, 2.6, 13.23], [5.43, 1.15, 13.23], [1.59, 5.65, 13.39], [5.09, 5.61, 13.39], [0.29, 1.86, 15.02], [3.79, 1.89, 15.02], [6.96, 4.91, 15.18], [3.46, 6.35, 15.18], [2.29, 4.03, 15.4], [5.79, 7.22, 15.4], [0.05, 0.58, 15.98], [3.55, 3.17, 15.98], [4.77, 4.28, 16.03], [1.26, 6.97, 16.03], [6.86, 0.99, 17.55], [3.36, 2.76, 17.55], [0.12, 4.7, 17.61], [3.62, 6.55, 17.61], [4.86, 4.69, 18.5], [1.36, 6.57, 18.5], [1.06, 2.82, 18.7], [4.57, 0.94, 18.7], [5.81, 2.8, 19.6], [2.3, 0.95, 19.6], [6.07, 6.51, 19.65], [2.57, 4.74, 19.65], [1.16, 3.22, 21.18], [4.66, 0.53, 21.18], [5.88, 6.92, 21.23], [2.37, 4.34, 21.23], [3.64, 3.47, 21.81], [0.13, 0.28, 21.81], [5.97, 2.6, 22.02], [2.47, 1.15, 22.02], [5.64, 5.65, 22.18], [2.13, 5.61, 22.18], [4.34, 1.86, 23.81], [0.83, 1.89, 23.81], [4.0, 4.91, 23.97], [0.5, 6.35, 23.97], [6.34, 4.03, 24.19], [2.83, 7.22, 24.19], [4.1, 0.58, 24.77], [0.59, 3.17, 24.77], [1.8, 4.28, 24.82], [5.31, 6.97, 24.82], [3.9, 1.01, 26.34], [0.38, 2.77, 26.35], [4.17, 4.67, 26.42], [0.65, 6.52, 26.4], [1.9, 4.7, 27.32], [5.41, 6.49, 27.28], [5.13, 2.8, 27.54], [1.6, 0.93, 27.48], [2.78, 2.79, 28.39], [6.29, 0.88, 28.32], [3.15, 6.68, 28.37], [6.77, 4.65, 28.67], [5.23, 3.09, 29.97], [1.52, 0.32, 29.99], [2.86, 6.87, 29.98], [6.37, 4.29, 30.25], [0.48, 3.46, 31.15], [3.94, 0.29, 30.79], [2.88, 2.88, 30.78], [6.3, 0.85, 30.69], [2.89, 5.38, 30.6], [5.92, 5.67, 30.97], [0.86, 0.12, 51.33], [1.99, 2.0, 50.77], [3.15, 0.12, 48.92], [0.77, 0.12, 47.07], [1.96, 2.0, 46.53], [0.74, 0.12, 44.8], [1.93, 2.0, 44.2], [3.1, 0.12, 42.31], [0.77, 0.12, 40.42], [1.96, 2.0, 39.81], [0.74, 0.12, 38.08], [1.96, 2.0, 37.49], [3.14, 0.08, 35.64], [0.87, 0.14, 33.91], [2.06, 1.92, 33.03], [0.86, 3.87, 51.33], [1.99, 5.75, 50.77], [3.15, 3.87, 48.92], [0.77, 3.87, 47.07], [1.96, 5.75, 46.53], [0.74, 3.87, 44.8], [1.93, 5.75, 44.2], [3.1, 3.87, 42.31], [0.77, 3.87, 40.42], [1.96, 5.75, 39.81], [0.74, 3.87, 38.08], [1.95, 5.74, 37.48], [3.09, 3.88, 35.64], [1.06, 3.95, 33.65], [1.93, 5.87, 33.11], [4.36, 2.0, 51.33], [5.5, 3.87, 50.77], [6.66, 2.0, 48.92], [4.28, 2.0, 47.07], [5.47, 3.87, 46.53], [4.25, 2.0, 44.8], [5.44, 3.87, 44.2], [6.61, 2.0, 42.31], [4.28, 2.0, 40.42], [5.47, 3.87, 39.81], [4.25, 2.0, 38.08], [5.45, 3.89, 37.48], [6.64, 2.09, 35.58], [4.28, 1.98, 33.96], [4.29, 3.68, 32.56], [4.36, 5.75, 51.33], [5.5, 0.12, 50.77], [6.66, 5.75, 48.92], [4.28, 5.75, 47.07], [5.47, 0.12, 46.53], [4.25, 5.75, 44.8], [5.44, 0.12, 44.2], [6.61, 5.75, 42.31], [4.28, 5.75, 40.42], [5.47, 0.12, 39.81], [4.25, 5.75, 38.08], [5.46, 0.11, 37.48], [6.6, 5.68, 35.49], [4.21, 5.9, 32.59], [5.75, 0.44, 32.95]], "largest_force_eV_per_A": 0.049}, "notes_on_the_results": {"warnings": ["The slab of Sm₂O₂S carries a field, by which its levels are put 0.12 eV lower at the interface than in its middle. The values are less sure for that.", "The joined cell has rearranged, moving an atom of O in Sm₂O₂S by 1.3 Å, and another search could end elsewhere."]}, "run_times": ["structure search with the learned potential PET-MAD and D3 (156 atoms): 631 s on 16 vCPUs (Intel Xeon).", "r²SCAN+rVV10 potentials and edges of a bulk crystal in our DFT code, 2 runs (5 to 32 atoms): 7 to 19 s each on 16 vCPUs (AMD EPYC, Intel Xeon).", "HSE06 band edges of a bulk crystal in our DFT code (32 atoms): 12 s on 60 vCPUs (AMD EPYC).", "HSE06 band edges of a bulk crystal in our DFT code (5 atoms): 22 s on 16 vCPUs (AMD EPYC).", "r²SCAN+rVV10 relaxation of a slab in our DFT code, 3 runs (60 to 156 atoms): 65 to 469 s each on 16 vCPUs (AMD EPYC).", "r²SCAN+rVV10 single point of a slab in our DFT code, 3 runs (60 to 156 atoms): 38 to 216 s each on 16 vCPUs (AMD EPYC)."]}